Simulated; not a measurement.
{"film": "amorphous In₂O₃ (in cells of 150 atoms)", "atoms_in_a_cell": {"In": 60, "O": 90}, "method": "Plane-wave PAW calculations in our DFT code, on periodic amorphous cells of 52 to 72 metal atoms, which a learned potential quenched and r²SCAN relaxed. The other methods are single points there, and the nuclei are at rest. DD-PBE0 has 1/ε∞ of exact exchange, and HISS is a double range-separated hybrid. DD-RSH-CAM has Thomas and Fermi's range here, counting any filled outer d shells, which isn't fitted to ε(q) as the published method's is. In the gaps that share is 0.238 and that range 1.28 Å⁻¹, while for ε∞ DD-PBE0's share is 1.11 over r²SCAN's ε∞ of the cell. The structures are from the one k-point (¼, ¼, ¼), and the levels and masses from a 2×2×2 mesh that includes Γ. Permittivities are by perturbation theory, with the field on a shifted 2×2×2 mesh in r²SCAN, and at that one k-point in DD-PBE0, which lowered a hybrid's ε∞ by 1% in a cell of InGaZnO₄. The middle of the smooth cutoff is at 540 eV, or 510 in the hybrids and 570 in TASK, and the ageing's trials were at 330.", "film's_making": "The film is modelled by 6 cubic and periodic cells of 150 atoms, with no surface and no hydrogen of their own. They're fully oxidised (In at +3), so no cation dopes them, and they have no carriers. A learned potential cooled each from a melt, at 30 K/ps from 1,900 to 700 K, at no pressure. 6 more of this film's cells were dropped for beginning to crystallise. r²SCAN relaxed the cells to zero pressure, though a cube keeps a shear stress, mostly of 1 to 2 GPa, and aged them: it put a vacancy (neutral, and +2) or a proton at each O, or a hydride beside each metal atom, relaxed, undid that and relaxed again, and kept forms that were over 0.04 eV lower with no O–O or metal–metal bond. A wider search can still find lower ones. A sputtered or ALD film isn't made so, and its structure may differ.", "definitions": "The gap is from the highest filled level to the lowest empty one. The former is a localised tail state, so it isn't a Tauc gap. An edge's zero is the electrostatic potential within 0.5 Å of the O nuclei, less the free atom's, as a mean. It depends on the PAW datasets, so only changes between films in one method mean anything. Those aren't band offsets, since the zero moves with O's neighbours, as a core level does. The mass is the mean of three at the conduction band's minimum, with no carriers. The ions' part is harmonic and at fixed strain, and one soft mode can raise it greatly, so a film's is its cells' median. A metal atom is bonded to each O within 2.65 Å for In. The number of atoms that a state is spread over is the inverse of the sum of their shares' squares. Bragg strength is the mean of the three largest |⟨exp(ik·r)⟩|², and crystal-like atoms are counted by Steinhardt's q₆, each for the more ordered of the cations and the anions. A cell that passed 0.35 or 25% was dropped.", "known_errors": "The following tests are of the same methods in amorphous In–Ga–Zn oxides, and not in this film. In one cell of InGaZnO₄, Γ alone gave gaps within 0.05 eV (1.1%) of this mesh's in r²SCAN, TASK, HSE06, PBE0, DD-RSH-CAM and G₀W₀, and finer meshes raised r²SCAN's ε∞ by 0.4%. G₀W₀'s gap there, at Γ, was 21% wider from HSE06 than from r²SCAN. Before any ageing, eight cells of InGaZnO₄ that were three times as large had mean gaps at Γ 11 ± 4% narrower in r²SCAN and 7 ± 2% in HSE06 than eight of 168 atoms (with standard errors). So the gap isn't converged in size, probably since a larger cell holds a deeper tail state. In r²SCAN those cells were 1.3 ± 0.8% denser, and their mean bonds 0.1 to 0.2% longer. For ten cells drawn at random across the films, r²SCAN in VASP (at 600 eV, with its own PAW datasets) gave gaps at Γ 1.2 to 2.7% narrower than our DFT code's, and pressures of 0.8 to 1.1 GPa, which our DFT code's stiffnesses turn into 0.8 to 1.2% more volume. With harder datasets, at 750 eV and Γ alone, one of them had −0.6 GPa.", "lab_check": "Measured amorphous oxides with Sn, Si or Mg were compared with the nearest of our films, or with a mean of two. Films with W, Al, Hf or any other added cation weren't checked, nor were any masses, edges or permittivities. Four densities, of In–Si and In–Sn oxides, were 7.2% off in r²SCAN (root mean square), and their changes by 60% of the measured ones, which misses our bars of 5 and 50%. In–Si's three were 5 to 9% too high and In–Sn's 4% too low, but they were measured in different ways. With no bar set, ours were 16 and 21% denser than an ALD Sn–Zn oxide and SnO₂ from solution. The peaks of nine In–O, Sn–O and Zn–O bond lengths were 0.8% off (root mean square), within our bar of 2%. Against six measured gaps of oxides with Sn or Mg, HSE06's were 17 to 45% too narrow (31% on average), which misses our bar of 15%, r²SCAN's 63% and TASK's 36%, while DD-RSH-CAM's were on average 18% too wide. HISS's and DD-PBE0's were 12 and 15% off, either way (root mean squares). No method gave the changes from film to film better than guessing none, though the papers' ways of reading a gap differ by about as much as their films do. A measured gap is an extrapolated onset, which leaves out the tail states that set these.", "cell": 4, "structure_in_r²SCAN": {"cube's_side_Å": 12.582, "positions_Å": ["In 7.621 5.348 9.977", "In 7.208 9.171 5.256", "In 11.734 1.485 10.886", "In 0.541 7.584 5.474", "In 5.159 1.993 7.903", "In 2.113 1.553 12.149", "In 5.717 5.601 6.396", "In 6.588 8.490 2.278", "In 9.520 6.905 0.801", "In 8.503 2.161 9.491", "In 9.171 10.916 2.942", "In 0.450 9.347 8.558", "In 2.911 4.820 12.295", "In 10.011 8.110 9.672", "In 8.363 3.643 6.629", "In 9.296 9.775 12.445", "In 4.509 6.120 9.853", "In 1.280 6.450 9.547", "In 8.380 0.728 12.501", "In 8.634 3.833 0.649", "In 12.277 4.739 12.263", "In 5.711 1.922 1.821", "In 4.988 11.443 0.383", "In 5.822 2.716 11.485", "In 4.683 11.568 6.804", "In 2.018 4.698 6.465", "In 9.564 6.923 6.533", "In 2.368 1.549 6.185", "In 11.161 4.603 8.696", "In 1.954 3.486 2.979", "In 2.756 0.325 2.597", "In 1.029 6.461 2.214", "In 6.791 8.060 8.143", "In 6.157 5.773 0.241", "In 1.774 11.001 11.864", "In 1.834 3.079 9.295", "In 11.979 12.552 4.246", "In 3.511 8.075 0.233", "In 1.185 12.433 8.623", "In 7.959 5.605 3.836", "In 6.753 8.815 11.173", "In 6.039 12.058 4.035", "In 3.584 9.452 3.294", "In 10.053 11.319 9.597", "In 0.428 9.756 2.623", "In 11.702 2.357 1.787", "In 11.265 4.401 4.797", "In 8.517 12.293 6.328", "In 12.489 8.051 12.091", "In 11.078 10.296 6.330", "In 10.286 8.124 3.858", "In 6.960 11.502 9.603", "In 3.714 9.634 9.578", "In 8.693 1.849 3.617", "In 4.485 6.102 3.078", "In 4.963 2.865 4.769", "In 1.917 10.942 5.535", "In 11.501 11.787 0.485", "In 3.447 7.997 6.790", "In 11.110 1.564 7.493", "O 6.298 3.704 0.851", "O 4.984 8.020 3.729", "O 2.513 5.514 3.372", "O 4.083 11.062 4.761", "O 10.734 2.618 9.420", "O 8.588 0.212 10.428", "O 10.114 6.134 4.631", "O 8.801 1.629 7.317", "O 8.144 2.704 11.505", "O 2.782 4.917 10.185", "O 6.162 3.424 6.607", "O 0.652 2.965 11.271", "O 6.383 10.876 11.581", "O 7.724 8.385 0.446", "O 9.575 10.026 4.783", "O 1.350 4.596 1.039", "O 4.828 9.479 1.393", "O 8.524 11.388 8.131", "O 8.591 9.829 10.412", "O 11.902 6.545 0.872", "O 6.481 6.362 2.195", "O 4.918 12.427 2.310", "O 10.679 1.094 0.094", "O 0.642 1.723 7.509", "O 6.640 11.195 5.923", "O 12.574 10.532 4.660", "O 6.126 0.871 0.014", "O 3.738 2.885 12.150", "O 0.428 10.876 7.192", "O 8.228 5.622 12.056", "O 0.497 0.081 11.940", "O 5.474 12.486 8.493", "O 5.767 4.803 10.928", "O 11.634 0.129 9.191", "O 2.662 3.277 5.049", "O 7.843 5.675 6.091", "O 7.073 10.279 3.299", "O 6.357 2.368 9.505", "O 10.758 12.482 6.104", "O 5.658 7.937 6.377", "O 3.525 9.874 11.637", "O 5.631 4.859 4.340", "O 10.755 3.651 6.734", "O 1.857 6.989 11.855", "O 10.892 10.742 11.436", "O 12.430 3.795 3.217", "O 2.298 8.804 5.107", "O 3.258 7.599 9.153", "O 8.064 7.766 3.911", "O 8.379 12.498 4.232", "O 4.609 1.142 5.961", "O 2.227 8.216 1.972", "O 6.454 1.699 3.792", "O 3.641 5.944 6.559", "O 3.252 2.967 7.732", "O 9.097 5.347 2.091", "O 3.057 12.377 0.353", "O 10.334 7.970 11.757", "O 5.223 7.408 11.511", "O 8.373 8.576 6.933", "O 8.921 3.654 4.546", "O 12.531 8.067 10.036", "O 2.204 1.140 9.980", "O 0.394 5.524 5.466", "O 8.949 11.534 0.966", "O 7.937 7.408 9.827", "O 12.434 7.856 3.410", "O 9.971 8.877 1.909", "O 8.692 4.172 8.709", "O 10.768 3.682 0.511", "O 1.243 1.740 1.711", "O 4.096 6.030 0.919", "O 10.353 6.500 8.360", "O 5.858 9.527 9.301", "O 6.053 6.037 8.471", "O 11.196 8.230 5.927", "O 1.255 7.691 7.494", "O 3.811 2.324 2.840", "O 0.838 4.664 8.250", "O 10.820 1.484 3.451", "O 3.610 9.907 7.535", "O 2.148 10.915 2.785", "O 8.302 1.977 1.633", "O 10.876 9.678 8.458", "O 1.476 0.452 4.507", "O 12.051 5.489 10.402", "O 1.709 10.645 9.754", "O 0.386 9.887 0.458", "O 2.645 12.289 7.075", "O 11.434 11.367 2.489"], "greatest_shear_stress_from_being_held_cubic_GPa": 2.5}, "network_in_r²SCAN": {"percent_of_atoms_by_their_number_of_bonds": {"In": {"5": 35, "6": 62, "7": 3}, "O": {"3": 22, "4": 77, "5": 1}}, "bonds'_quartiles_Å": {"In–O": [2.119, 2.173, 2.249]}, "percent_of_linked_polyhedra_that_share": {"a corner": 66, "an edge": 34, "a face": 1}, "radius_of_a_cell's_widest_void_to_the_nuclei_Å": 2.5, "Bragg_strength": 0.29, "percent_of_crystal-like_atoms": 3, "mean_Bader_charges_e": {"In": 1.93, "O": -1.29}}, "edge_states_in_HSE06": {"highest_filled": {"atoms_that_it_is_spread_over": 9, "percent_on": {"In": 6, "O": 94}}, "lowest_empty": {"atoms_that_it_is_spread_over": 141, "percent_on": {"In": 48, "O": 52}}}, "warnings_on_these_values": ["DD-PBE0's ε∞: coarse_field_mesh"], "values": {"gap, in eV": {"r²SCAN": 1.0, "TASK": 1.89, "HSE06": 1.93, "HISS": 2.87, "DD-PBE0": 2.51, "DD-RSH-CAM": 3.2}, "valence edge against a reference at the O atoms, in eV": {"r²SCAN": -10.5, "TASK": -11.05, "HSE06": -11.2, "HISS": -12.25, "DD-PBE0": -11.53, "DD-RSH-CAM": -12.25}, "conduction edge against a reference at the O atoms, in eV": {"r²SCAN": -9.5, "TASK": -9.16, "HSE06": -9.27, "HISS": -9.38, "DD-PBE0": -9.02, "DD-RSH-CAM": -9.05}, "electron's effective mass, in m₀": {"r²SCAN": 0.181, "TASK": 0.228, "HSE06": 0.204}, "optical permittivity ε∞": {"r²SCAN": 4.63, "DD-PBE0": 4.17}, "ions' part of the static permittivity": {"r²SCAN": 11.4}, "density, in g/cm³": {"r²SCAN": 6.94}, "mean In–O bond, in Å": {"r²SCAN": 2.193}, "mean number of bonds of In": {"r²SCAN": 5.68}, "mean number of bonds of O": {"r²SCAN": 3.79}}, "ageing_in_r²SCAN": {"trials": 964, "distinct_lower_forms_found,_summed_over_their_rounds": 7, "lower_forms_taken": 3, "each_cell's_fall_in_energy_eV": [0.46], "like_trials_afterwards_at_random_sites": 24, "falls_of_over_0.04_eV_in_those": []}, "note_on_the_runs": "A run of the ageing, or of its test, holds up to about 50 relaxations, of which only the longest gives the steps and atoms below. A figure in a warning there is one run's.", "run_times": ["anneals by molecular dynamics, and relaxations with a learned potential, and not DFT, 7 runs (150 atoms): 87 to 180 s each on one shared H100.", "r²SCAN relaxation of the atoms and the volume, in our DFT code, 4 runs (150 atoms): 45 to 69 s each on 16 vCPUs (AMD EPYC 9755).", "rough r²SCAN relaxations that age the cell, in our DFT code, 322 runs (149 to 151 atoms): 158 to 1,353 s each on 8 vCPUs (AMD EPYC, AMD EPYC 9755, Intel Xeon).", "r²SCAN relaxations of the ageing's lower forms, in our DFT code, 3 runs (150 atoms): 30 to 72 s each on 16 vCPUs (AMD EPYC, AMD EPYC 9755).", "permittivities by perturbation theory, in r²SCAN and then DD-PBE0, in our DFT code (150 atoms): 66 s on one H100.", "single points in r²SCAN, TASK, HSE06, HISS, DD-PBE0, DD-RSH-CAM, with the search for lower states, in our DFT code (150 atoms): 147 s on one H100.", "effective masses by perturbation theory, in r²SCAN, TASK and HSE06, in our DFT code (150 atoms): 22 s on one H100.", "r²SCAN relaxations that test the cell's ageing, in our DFT code (150 atoms): 1,315 s on 16 vCPUs (AMD EPYC)."]}